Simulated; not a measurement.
{"formula": "Ba7Nb(BO3)6", "space_group": "R-3", "property": "magnetic ground state among collinear orders", "method": {"name": "r²SCAN", "program": "dft", "known_error": "On insulators without a U in our tests, it told rightly whether a magnet has a net moment or is an antiferromagnet in 124 of 135, missed measured ordered moments by 0.4 μB on average, and gave an order to 9 of 22 that really have none. Its competing phases and elements may have used one too. Put on one zero, their energies agreed within 0.13 meV per atom in nine of ten, but about one magnetic run in fifty ended in another state."}, "notes": ["The moments are spins alone, and a site's is that within a sphere whose radius is about 0.4 of its atom's shortest bond. That holds only a third to three quarters of a 4d or 5d ion's spin."], "caution": "Some of these results are doubtful; see the notes after them.", "structure": {"cell": {"a": 13.136, "c": 9.599}, "sites": [["Ba", "3a", 0, 0, 0], ["Ba", "18f", 0.0384, 0.4677, 0.3057], ["Nb", "3b", 0, 0, 0.5], ["B", "18f", 0.0582, 0.1936, 0.2513], ["O", "18f", -0.0043, 0.7468, 0.7949], ["O", "18f", 0.0377, 0.1502, 0.3899], ["O", "18f", 0.0417, 0.8656, 0.1717]], "relaxed_in": "r²SCAN", "starting_structure": "a guess, made by putting other elements into another crystal's structure, and relaxing or resizing it with learned potentials"}, "values": {"magnetic_order": "ferromagnetic", "kind_of_order_is_decided_in_this_method": false, "net_moment_μB_per_formula_unit": 1.0, "magnetisation_T": 0.024, "site_moments_μB": {"Nb": 0.51}}, "ground_state": {"method": "r²SCAN", "program": "dft", "energy_above_hull_meV_per_atom": 9}, "notes_on_the_results": {"notes": ["The magnetic order is undecided, since the lowest states are too close to rank with confidence. One of them has opposed spins and no net moment, and the values are for another. The spins lie 8.2 Å or more apart and hardly couple, so they would be paramagnetic at all but the lowest temperatures.", "This is the lowest state found from five collinear starts. With the full k-points, and relaxed only where that promised a gain, the best other state, in which the share of Nb–Nb pairs that are opposed is 1/3 at 8.23 Å, lies within 0.1 meV per Nb of it.", "Without a U, the gap in r²SCAN of a compound with moments on an open d shell can be several times too narrow."]}}